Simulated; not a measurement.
{"series": "Ordered monolayers: R = butyl; bare tetragonal SrTiO₃(001), SrO-ended; 3.30 molecules per nm²", "what_changes": "the head", "about": "These values are gathered from the members' own records, and the series may have further members that aren't given here. A pair of members is compared in the methods that have both. The methods disagree on it if two put it in opposite orders, each by more than any stated margin, and it's otherwise too close to tell if one is within that margin. Signs are counted likewise. A percentage is null where the mean size is within the margin. Agreement between methods doesn't show that they're right.", "quantities": [{"quantity": "the energy of the equation, per molecule, in eV", "methods_and_checks": ["Plane-wave PAW DFT in VASP 6.6.1, at 0 K with no vibrations. rev-vdW-DF2 relaxed the structures, and r²SCAN+rVV10, optB88-vdW and BEEF-vdW are single points on those. This slab is thin: with four more planes, one layer's change of work function grew by 0.29 eV (12%), and the energy moved by at most 0.05 eV (4%). These calculations missed our marks against measured monolayers, as their changes of work function are off by 69 to 87%, mostly too negative, and their energies are unchecked. A second, harder search of 55 random layers found a packing over 0.1 eV lower for 3 of them, by up to 0.3 eV (16%). It moved their changes of work function, which depend strongly on the packing, by about 0.14 eV (12%) on average, and by up to 1.6 eV."], "members": [{"member": "R–COOH → RCOO* + H*", "rev-vdW-DF2": -2.48, "r²SCAN+rVV10": -2.72, "optB88-vdW": -2.78, "BEEF-vdW": -2.26}, {"member": "R–NH₂ → RNH₂*", "rev-vdW-DF2": -1.02, "r²SCAN+rVV10": -1.13, "optB88-vdW": -1.23, "BEEF-vdW": -0.66}, {"member": "R–OH → RO* + H*", "rev-vdW-DF2": -1.59, "r²SCAN+rVV10": -1.74, "optB88-vdW": -1.81, "BEEF-vdW": -1.29}, {"member": "R–PO(OH)₂ → RPO₃H* + H*", "note": "Protons moved as it relaxed. In each cell the molecules have given 2 to the face, where by the equation they give 1. The values are of the relaxed structure. One of the face's Sr has moved by 2.2 Å under the layer, and the values include that change of the face.", "rev-vdW-DF2": -3.33, "r²SCAN+rVV10": -3.56, "optB88-vdW": -3.67, "BEEF-vdW": -3.2}, {"member": "R–SH → RS* + H*", "rev-vdW-DF2": -1.59, "r²SCAN+rVV10": -1.75, "optB88-vdW": -1.78, "BEEF-vdW": -1.37}, {"member": "R–SO₃H → RSO₃* + H*", "rev-vdW-DF2": -3.11, "r²SCAN+rVV10": -3.38, "optB88-vdW": -3.45, "BEEF-vdW": -2.97}], "agreement": {"margin": 0.1, "all methods": {"on_each_member's_sign": {"agree": 6, "disagree": 0}, "on_each_pair's_order": {"agree": 14, "disagree": 0, "too_close_to_tell": 1}}, "r²SCAN+rVV10 against rev-vdW-DF2": {"on_each_member's_sign": {"agree": 6, "disagree": 0}, "on_each_pair's_order": {"agree": 14, "disagree": 0, "too_close_to_tell": 1}, "mean_difference": -0.193, "mean_absolute_difference_as_percent_of_the_mean_size": 8.8, "mean_absolute_difference_in_changes_between_members_as_percent_of_their_mean_size": 6.7}, "optB88-vdW against rev-vdW-DF2": {"on_each_member's_sign": {"agree": 6, "disagree": 0}, "on_each_pair's_order": {"agree": 14, "disagree": 0, "too_close_to_tell": 1}, "mean_difference": -0.267, "mean_absolute_difference_as_percent_of_the_mean_size": 12.2, "mean_absolute_difference_in_changes_between_members_as_percent_of_their_mean_size": 7.2}, "BEEF-vdW against rev-vdW-DF2": {"on_each_member's_sign": {"agree": 6, "disagree": 0}, "on_each_pair's_order": {"agree": 14, "disagree": 0, "too_close_to_tell": 1}, "mean_difference": 0.228, "mean_absolute_difference_as_percent_of_the_mean_size": 10.4, "mean_absolute_difference_in_changes_between_members_as_percent_of_their_mean_size": 9.6}}}, {"quantity": "the change of work function, in eV", "methods_and_checks": ["Plane-wave PAW DFT in VASP 6.6.1, at 0 K with no vibrations. rev-vdW-DF2 relaxed the structures, and r²SCAN+rVV10, optB88-vdW and BEEF-vdW are single points on those. This slab is thin: with four more planes, one layer's change of work function grew by 0.29 eV (12%), and the energy moved by at most 0.05 eV (4%). These calculations missed our marks against measured monolayers, as their changes of work function are off by 69 to 87%, mostly too negative, and their energies are unchecked. A second, harder search of 55 random layers found a packing over 0.1 eV lower for 3 of them, by up to 0.3 eV (16%). It moved their changes of work function, which depend strongly on the packing, by about 0.14 eV (12%) on average, and by up to 1.6 eV."], "members": [{"member": "R–COOH → RCOO* + H*", "rev-vdW-DF2": 1.51, "r²SCAN+rVV10": 1.66, "optB88-vdW": 1.54, "BEEF-vdW": 1.61}, {"member": "R–NH₂ → RNH₂*", "rev-vdW-DF2": 0.1, "r²SCAN+rVV10": 0.18, "optB88-vdW": 0.1, "BEEF-vdW": 0.09}, {"member": "R–OH → RO* + H*", "rev-vdW-DF2": 1.15, "r²SCAN+rVV10": 1.31, "optB88-vdW": 1.17, "BEEF-vdW": 1.24}, {"member": "R–PO(OH)₂ → RPO₃H* + H*", "note": "Protons moved as it relaxed. In each cell the molecules have given 2 to the face, where by the equation they give 1. The values are of the relaxed structure. One of the face's Sr has moved by 2.2 Å under the layer, and the values include that change of the face.", "rev-vdW-DF2": 1.55, "r²SCAN+rVV10": 1.71, "optB88-vdW": 1.59, "BEEF-vdW": 1.71}, {"member": "R–SH → RS* + H*", "rev-vdW-DF2": 2.2, "r²SCAN+rVV10": 2.37, "optB88-vdW": 2.24, "BEEF-vdW": 2.33}, {"member": "R–SO₃H → RSO₃* + H*", "rev-vdW-DF2": 1.11, "r²SCAN+rVV10": 1.28, "optB88-vdW": 1.13, "BEEF-vdW": 1.22}], "agreement": {"margin": 0.3, "all methods": {"on_each_member's_sign": {"agree": 5, "disagree": 0, "too_close_to_tell": 1}, "on_each_pair's_order": {"agree": 13, "disagree": 0, "too_close_to_tell": 2}}, "r²SCAN+rVV10 against rev-vdW-DF2": {"on_each_member's_sign": {"agree": 5, "disagree": 0, "too_close_to_tell": 1}, "on_each_pair's_order": {"agree": 13, "disagree": 0, "too_close_to_tell": 2}, "mean_difference": 0.148, "mean_absolute_difference_as_percent_of_the_mean_size": 11.7, "mean_absolute_difference_in_changes_between_members_as_percent_of_their_mean_size": 4.2}, "optB88-vdW against rev-vdW-DF2": {"on_each_member's_sign": {"agree": 5, "disagree": 0, "too_close_to_tell": 1}, "on_each_pair's_order": {"agree": 13, "disagree": 0, "too_close_to_tell": 2}, "mean_difference": 0.025, "mean_absolute_difference_as_percent_of_the_mean_size": 2.0, "mean_absolute_difference_in_changes_between_members_as_percent_of_their_mean_size": 2.2}, "BEEF-vdW against rev-vdW-DF2": {"on_each_member's_sign": {"agree": 5, "disagree": 0, "too_close_to_tell": 1}, "on_each_pair's_order": {"agree": 13, "disagree": 0, "too_close_to_tell": 2}, "mean_difference": 0.0967, "mean_absolute_difference_as_percent_of_the_mean_size": 7.9, "mean_absolute_difference_in_changes_between_members_as_percent_of_their_mean_size": 8.0}}}]}